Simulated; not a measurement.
{"material": "Fm-3m TaC(100) on Pa-3 PtAs₂(100)", "family": "metals on semiconductors and insulators", "design": {"substrate": "PtAs2", "film": "TaC", "fit": 1}, "method": "One abrupt interface between two stoichiometric slabs in vacuum, at 0 K, with the film strained to the substrate. Indices are on the axes of each space group's standard setting. Each crystal was relaxed beforehand in r²SCAN+rVV10 in VASP. The learned potential PET-MAD ranked its faces and endings, and with D3 chose the arrangement, and but for magnetic metals and some other magnets set the film's thinning and inner displacements and each slab's far face, which DFT holds as they are. r²SCAN+rVV10 in our DFT code (PAW, 480 eV, dipole correction) relaxed up to 6 Å on each side of the interface, and the same atoms of each slab alone, for up to three pairs of endings. The values are those of the pair with the highest work of separation less the cost of its two cuts, which is the potential's less what the bare slabs gain in DFT. Band edges are those of the unstrained bulk crystals in HSE06, plus any spin–orbit shift, lined up by the atoms' potentials in each slab's middle, and followed to the interface along any field there. The spin–orbit shifts of PtAs₂ are from r²SCAN in VASP.", "check_against_measurements": {"summary": "The barriers were compared with published measurements on 249 pairs, whatever face was measured and with a pair's two barriers related by its measured gap, and were 0.45 eV off for electrons and 0.53 for holes (root mean square), with the largest misses on wide gaps. Their differences between two substrates under one metal beat predicting none, though for electrons only narrowly without the gaps of over 5 eV, but those between two metals on one substrate didn't: they were 0.44 eV off against 0.38, though 70% of those measured at 0.2 eV or more had the right sign. The works were compared with those of 62 pairs, mostly from liquid drops on ceramics or glass and then raised by 28% (the median by which the solid metals' calculated surface energies exceed their liquids' measured surface tensions), and were 0.76 J/m² too high on average, most of all on nitrides, SiC and diamond, and their differences were worse than predicting none (1.04 against 0.54 J/m²). The dipole is unchecked. Where two metals' barriers were calculated to differ by 0.65 eV or more, the measured difference was typically a third of that, so a ranking of metals is the calculation's, and may not hold in real contacts. The 25 electron barriers that were calculated at 0.6 eV or less, with 1.5 eV or more for holes, were 0.5 eV too low on average. About a fifth of the library was added after this comparison: most of its magnets, ordered alloys and semimetals, every crystal of over 24 atoms, and those with Pr, Nd or a noble gas. Eleven electron barriers with those metals, seven of them Cr's, were then 0.77 eV off, or 0.43 without Cr on BN, which was 2.2 eV too low. Three more were stopped unfinished.", "properties": {"electron barrier": {"bar": "missed, with an error in a change of substrate of 0.63 eV, against a bar of 0.40 and 1.31 for predicting no change", "least_change_taken_as_resolved": "0.65 eV"}, "hole barrier": {"bar": "missed, with an error in a change of substrate of 0.80 eV, against a bar of 0.40 and 1.71 for predicting no change", "least_change_taken_as_resolved": "0.8 eV"}}, "failed": {"a barrier's change between two metals on one substrate": "an error of 0.44 eV, against a bar of 0.40 and 0.38 for predicting no change", "work of separation": "an error in a change of 1.04 J/m², against a bar of 0.45 and 0.54 for predicting no change"}}, "known_limit": "Against measurements of liquid metals on crystals with a gap, this method's works of separation did worse than predicting no change. They are those of ideal, clean faces, and can be many times the measured ones, above all on diamond, SiC and nitrides.", "warnings": ["Nothing tests how far the two crystals would react in time, or whether this interface could be grown. Other faces, endings or oxygen contents can give very different values."], "caution": "Some of these results are doubtful; see the notes after them.", "substrate": {"formula": "PtAs2", "space_group": "Pa-3", "lattice_lengths_A": [5.996, 5.996, 5.996], "face": "(100)", "cells_in_the_ending": 1, "outer_planes_before_relaxing": "As₂, Pt₂ at 0.7 Å, As₂ at 1.4 Å, As₂ at 3.0 Å", "on_the_relaxed_bare_face": "each element's outermost atom lies at a depth of 0.0 Å for As and 0.8 Å for Pt", "hse06_gap_eV": 0.64, "r2scan_rvv10_gap_without_spin_orbit_coupling_eV": 0.44, "spin_orbit_coupling_included": true, "bare_ionisation_energy_eV": 5.55, "bare_electron_affinity_eV": 4.91}, "film": {"formula": "TaC", "space_group": "Fm-3m", "lattice_lengths_A": [4.455, 4.455, 4.455], "face": "(100)", "cells_in_the_ending": 1, "outer_planes_before_relaxing": "TaC, TaC at 2.2 Å", "on_the_relaxed_bare_face": "each element's outermost atom lies at a depth of 0.0 Å for C and 0.3 Å for Ta", "note": "The lattice lengths are the unstrained crystal's, and the bare levels the strained film's.", "bare_work_function_eV": 3.78}, "fit": "4 cells of TaC(100) on 1 of PtAs₂(100), with [01-1] along [010], in 35.9 Å² and 96 atoms; the film is strained by −4.8% and −4.8% in the plane and +1.1% along its normal", "values": {"electron_barrier_eV": 0.45, "hole_barrier_eV": 0.19, "work_of_separation_J_per_m2": 1.87, "shortest_distance_across_A": 2.67, "interface_dipole_eV": -1.59}, "standard_errors": {}, "definitions": {"electron_barrier_eV": "The substrate's conduction edge less the Fermi level.", "hole_barrier_eV": "The Fermi level less the substrate's valence edge.", "work_of_separation_J_per_m2": "The energy to part the interface into two relaxed slabs, with the film still strained.", "shortest_distance_across_A": "The shortest distance between an atom of the substrate and one of the film.", "interface_dipole_eV": "How far joining raises the film's levels against the substrate's, from where a common vacuum level puts them."}, "search": ["the learned potential PET-MAD, with D3's dispersion, relaxed 32 placings, and has a work of separation of 1.85 J/m² for this one", "PtAs₂ ends, before relaxing and in one cell of its face, in As₂, Pt₂ at 0.7 Å, As₂ at 1.4 Å, As₂ at 3.0 Å", "TaC ends, before relaxing and in one cell of its face, in TaC, TaC at 2.2 Å"], "other_endings": [], "bonding": "shortest distance across 2.67 Å (Ta–As, the film's atom first); contacts within 1.17 times their covalent radii and 0.7 Å of both atoms' shortest: Ta–As 5.6 per nm² at 2.67 Å, Ta–Pt 5.6 per nm² at 3.13 Å", "structure": {"cell_A": [[5.996, 0.0, 0.0], [0.0, 5.996, 0.0], [0.0, 0.0, 50.4]], "symbols": "As As Pt Pt As As As As Pt Pt As As As As Pt Pt As As As As Pt Pt As As As As Pt Pt As As As As Pt Pt As As As As Pt Pt As As As As Pt Pt As As Ta C Ta C Ta C Ta C Ta C Ta C Ta C Ta C Ta C Ta C Ta C Ta C Ta C Ta C Ta C Ta C Ta C Ta C Ta C Ta C Ta C Ta C Ta C Ta C", "substrate_atoms": 48, "positions_from_the_learned_potential_A": [[3.76, 3.82, 7.15], [5.23, 0.82, 7.15], [5.93, 3.02, 7.93], [3.06, 0.02, 7.93], [2.29, 2.33, 8.39], [0.7, 5.33, 8.38], [3.7, 5.29, 10.14], [5.29, 2.29, 10.14], [0.01, 5.99, 10.79], [2.99, 2.99, 10.79], [2.29, 0.71, 11.48], [0.71, 3.7, 11.48], [3.7, 3.7, 13.09], [5.3, 0.7, 13.09], [0.0, 3.0, 13.79], [3.0, 0.0, 13.79], [2.3, 2.3, 14.48], [0.7, 5.3, 14.48], [3.7, 5.3, 16.09], [5.3, 2.3, 16.09], [0.0, 0.0, 16.79], [3.0, 3.0, 16.79], [2.3, 0.7, 17.48], [0.7, 3.7, 17.48], [3.7, 3.7, 19.09], [5.3, 0.7, 19.09], [0.0, 3.0, 19.78], [3.0, 0.0, 19.78], [2.3, 2.3, 20.48], [0.7, 5.3, 20.48], [3.7, 5.3, 22.08], [5.3, 2.3, 22.08], [0.0, 0.0, 22.78], [3.0, 3.0, 22.78], [2.3, 0.7, 23.48], [0.7, 3.7, 23.48], [3.69, 3.68, 25.09], [5.3, 0.69, 25.09], [5.98, 2.99, 25.77], [3.01, 5.98, 25.77], [2.29, 2.29, 26.45], [0.71, 5.29, 26.45], [3.74, 5.31, 28.15], [5.25, 2.31, 28.14], [0.03, 0.05, 28.73], [2.96, 3.05, 28.73], [2.29, 0.79, 29.36], [0.71, 3.79, 29.36], [1.5, 1.8, 42.97], [3.0, 3.3, 43.25], [5.99, 3.29, 40.79], [1.49, 1.79, 40.88], [1.5, 1.79, 38.59], [5.99, 0.29, 38.59], [5.99, 3.29, 36.28], [1.49, 1.8, 36.36], [1.49, 1.8, 34.11], [5.99, 3.3, 34.05], [5.99, 3.3, 31.88], [1.48, 1.8, 31.81], [4.5, 1.8, 42.97], [5.99, 3.3, 43.25], [2.99, 3.29, 40.79], [4.49, 1.79, 40.88], [4.49, 1.79, 38.59], [2.99, 0.29, 38.59], [2.99, 3.29, 36.26], [4.49, 1.8, 36.35], [4.49, 1.8, 34.1], [2.99, 3.29, 33.97], [3.0, 3.3, 31.77], [4.5, 1.8, 31.7], [1.5, 4.79, 42.97], [3.0, 0.3, 43.25], [5.99, 0.29, 40.79], [1.49, 4.79, 40.88], [1.5, 4.79, 38.59], [5.99, 3.29, 38.59], [5.99, 0.3, 36.27], [1.49, 4.79, 36.36], [1.5, 4.79, 34.11], [5.99, 0.29, 33.97], [5.98, 0.3, 31.77], [1.51, 4.8, 31.81], [4.5, 4.79, 42.97], [5.99, 0.3, 43.25], [2.99, 0.29, 40.79], [4.49, 4.79, 40.88], [4.49, 4.79, 38.59], [2.99, 3.29, 38.59], [2.99, 0.3, 36.28], [4.49, 4.79, 36.35], [4.49, 4.79, 34.1], [2.99, 0.3, 34.05], [3.0, 0.3, 31.88], [4.48, 4.8, 31.7]], "relaxed_positions_A": [[3.76, 3.82, 7.15], [5.23, 0.82, 7.15], [5.93, 3.02, 7.93], [3.06, 0.02, 7.93], [2.29, 2.33, 8.39], [0.7, 5.33, 8.38], [3.7, 5.29, 10.14], [5.29, 2.29, 10.14], [0.01, 5.99, 10.79], [2.99, 2.99, 10.79], [2.29, 0.71, 11.48], [0.71, 3.7, 11.48], [3.7, 3.7, 13.09], [5.3, 0.7, 13.09], [0.0, 3.0, 13.79], [3.0, 0.0, 13.79], [2.3, 2.3, 14.48], [0.7, 5.3, 14.48], [3.7, 5.3, 16.09], [5.3, 2.3, 16.09], [0.0, 0.0, 16.79], [3.0, 3.0, 16.79], [2.3, 0.7, 17.48], [0.7, 3.7, 17.48], [3.7, 3.7, 19.09], [5.3, 0.7, 19.09], [0.0, 3.0, 19.78], [3.0, 0.0, 19.78], [2.3, 2.3, 20.48], [0.7, 5.3, 20.48], [3.7, 5.3, 22.08], [5.3, 2.3, 22.08], [0.0, 0.0, 22.78], [3.0, 3.0, 22.78], [2.3, 0.7, 23.48], [0.7, 3.7, 23.48], [3.69, 3.69, 25.09], [5.3, 0.69, 25.09], [5.99, 2.99, 25.77], [3.0, 5.99, 25.77], [2.29, 2.29, 26.45], [0.71, 5.28, 26.45], [3.74, 5.34, 28.14], [5.26, 2.35, 28.14], [0.03, 0.08, 28.76], [2.97, 3.08, 28.76], [2.3, 0.81, 29.37], [0.7, 3.81, 29.37], [1.5, 1.94, 43.07], [3.0, 3.44, 43.35], [5.99, 3.44, 40.88], [1.49, 1.94, 40.98], [1.5, 1.94, 38.68], [5.99, 0.44, 38.69], [6.0, 3.44, 36.35], [1.5, 1.94, 36.46], [1.49, 1.94, 34.17], [5.99, 3.44, 34.13], [6.01, 3.45, 31.93], [1.49, 1.95, 31.93], [4.5, 1.94, 43.07], [5.99, 3.44, 43.35], [2.99, 3.44, 40.88], [4.49, 1.94, 40.98], [4.5, 1.94, 38.68], [3.0, 0.44, 38.69], [2.99, 3.44, 36.36], [4.5, 1.94, 36.45], [4.5, 1.94, 34.17], [3.0, 3.44, 34.08], [3.01, 3.45, 31.87], [4.5, 1.95, 31.83], [1.5, 4.94, 43.07], [3.0, 0.44, 43.35], [5.99, 0.44, 40.88], [1.49, 4.94, 40.98], [1.5, 4.93, 38.68], [5.99, 3.44, 38.69], [6.0, 0.44, 36.36], [1.5, 4.94, 36.46], [1.5, 4.94, 34.17], [5.99, 0.44, 34.07], [5.98, 0.45, 31.87], [1.51, 4.95, 31.93], [4.5, 4.94, 43.07], [5.99, 0.44, 43.35], [2.99, 0.44, 40.88], [4.49, 4.94, 40.98], [4.5, 4.93, 38.68], [3.0, 3.44, 38.69], [2.99, 0.44, 36.35], [4.5, 4.94, 36.45], [4.49, 4.94, 34.17], [3.0, 0.44, 34.13], [2.98, 0.45, 31.93], [4.49, 4.95, 31.83]], "largest_force_eV_per_A": 0.066}, "notes_on_the_results": {"warnings": ["The slab of PtAs₂ carries a field, by which its levels are put 0.15 eV higher at the interface than in its middle. The values are less sure for that.", "Alone, the slab of PtAs₂ has states deep in its gap, as a face that isn't fully reconstructed does. Its bare levels, the dipole and the work may therefore be far from a real surface's, and so may the line-up where the crystals hardly bond.", "The comparison with measurements had no search of the whole zone, and took every spin–orbit shift from r²SCAN, so it doesn't test how the edges of PtAs₂ are found here."]}, "run_times": ["structure search with the learned potential PET-MAD and D3 (96 atoms): 191 s on 16 vCPUs (AMD EPYC).", "r²SCAN+rVV10 potentials and edges of a bulk crystal in our DFT code (12 atoms): 6 s on 16 vCPUs (AMD EPYC).", "HSE06 band edges of a bulk crystal in our DFT code (12 atoms): 10 s on 16 vCPUs (AMD EPYC).", "r²SCAN+rVV10 relaxation of a slab in our DFT code, 3 runs (48 to 96 atoms): 88 to 793 s each on 16 vCPUs (AMD EPYC).", "r²SCAN+rVV10 single point of a slab in our DFT code, 3 runs (48 to 96 atoms): 62 to 327 s each on 16 vCPUs (AMD EPYC).", "HSE06 band edges of PtAs₂, at listed points and over the zone, in our DFT code (12 atoms): 17 s on 16 vCPUs (AMD EPYC)."]}